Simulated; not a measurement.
{"material": "I4/mmm Ba₄Sb₂O(001) on Pmc2₁ InGaN₂(010) [wurtzite (10-10)]", "family": "junctions of semiconductors and insulators", "design": {"substrate": "InGaN2", "film": "Ba4Sb2O", "fit": 1}, "method": "One abrupt interface between two stoichiometric slabs in vacuum, at 0 K, with the film strained to the substrate. Indices are on the axes of each space group's standard setting. Each crystal was relaxed beforehand in r²SCAN+rVV10 in VASP. The learned potential PET-MAD ranked its faces and endings, and with D3 chose the arrangement, and but for magnetic metals and some other magnets set the film's thinning and inner displacements and each slab's far face, which DFT holds as they are. r²SCAN+rVV10 in our DFT code (PAW, 480 eV, dipole correction) relaxed up to 6 Å on each side of the interface, and the same atoms of each slab alone, for up to three pairs of endings. The values are those of the pair with the highest work of separation less the cost of its two cuts, which is the potential's less what the bare slabs gain in DFT. Band edges are those of the unstrained bulk crystals in HSE06, plus any spin–orbit shift from r²SCAN in VASP, lined up by the atoms' potentials in each slab's middle, and followed to the interface along any field there.", "check_against_measurements": {"summary": "The valence offsets were compared with published measurements on 103 pairs, whatever face was measured, and the conduction offsets on 40, many of them derived from measured gaps. They were 0.91 and 0.93 eV off (root mean square). Half of the valence offsets were within 0.38 eV, but 19 missed by over 1 eV, and the worst by 3.9 eV. Sorted afterwards, those with a face that is said to be made neutral by a partly filled plane, or with a warning of a field, did no better than predicting no change, and those with a gap of over 6 eV were about 1.2 eV off. The work and the dipole are unchecked. About a fifth of the library was added after this comparison: most of its magnets, ordered alloys and semimetals, every crystal of over 24 atoms, and those with Pr, Nd or a noble gas.", "properties": {"valence offset": {"bar": "missed, with a mean error in a change of 0.92 eV, against a bar of 0.35 and 1.76 for predicting no change", "least_change_taken_as_resolved": "0.95 eV"}, "conduction offset": {"bar": "missed, with a mean error in a change of 0.70 eV, against a bar of 0.35 and 1.42 for predicting no change", "least_change_taken_as_resolved": "0.95 eV"}}}, "known_limit": "Our DFT code often warns that a k-mesh, which is shifted off Γ, lacks the crystal's symmetry. For 107 bulk crystals with that warning, the HSE06 gaps were within 0.1 eV of VASP's. Its effect on the slabs is untested.", "warnings": ["Under this face, InGaN₂'s ordered cell has planes with unlike shares of In and Ga, where a random alloy's are alike. So its bare levels and the values belong to this ordering and ending, and needn't be the alloy's.", "InGaN₂ is a small ordered cell, which stands for a crystal whose mixed atoms are usually disordered. Its gap and band edges may differ from a random one's by a few tenths of an eV.", "Nothing tests how far the two crystals would react in time, or whether this interface could be grown. Other faces, endings or oxygen contents can give very different values."], "substrate": {"formula": "InGaN2", "space_group": "Pmc2_1", "lattice_lengths_A": [3.341, 5.848, 5.45], "face": "(010)", "cells_in_the_ending": 1, "outer_planes_before_relaxing": "InN, GaN at 1.0 Å, GaN at 2.8 Å", "on_the_relaxed_bare_face": "each element's outermost atom lies at a depth of 0.0 Å for N, 0.2 Å for In and 0.8 Å for Ga", "hse06_gap_eV": 1.59, "r2scan_rvv10_gap_without_spin_orbit_coupling_eV": 0.82, "spin_orbit_coupling_included": true, "bare_ionisation_energy_eV": 5.83, "bare_electron_affinity_eV": 4.23}, "film": {"formula": "Ba4Sb2O", "space_group": "I4/mmm", "lattice_lengths_A": [5.251, 5.251, 18.231], "face": "(001)", "cells_in_the_ending": 1, "outer_planes_before_relaxing": "Ba, Sb at 0.6 Å", "on_the_relaxed_bare_face": "each element's outermost atom lies at a depth of 0.0 Å for Ba, 0.5 Å for Sb and 2.6 Å for O", "note": "The lattice lengths are the unstrained crystal's, and the bare levels the strained film's.", "hse06_gap_eV": 0.96, "r2scan_rvv10_gap_without_spin_orbit_coupling_eV": 0.91, "spin_orbit_coupling_included": true, "bare_ionisation_energy_eV": 3.47, "bare_electron_affinity_eV": 2.52}, "fit": "2 cells of Ba₄Sb₂O(001) on 3 of InGaN₂(010), with [010] along [001], in 54.6 Å² and 138 atoms; the film is strained by +3.8% and −4.6% in the plane and +0.5% along its normal", "values": {"valence_offset_eV": 1.03, "conduction_offset_eV": 0.39, "work_of_separation_J_per_m2": 1.81, "shortest_distance_across_A": 2.5, "interface_dipole_eV": -1.32, "alignment": "staggered (type II), with the lower conduction edge in InGaN₂ and the higher valence edge in Ba₄Sb₂O"}, "standard_errors": {}, "definitions": {"valence_offset_eV": "The film's valence edge less the substrate's.", "conduction_offset_eV": "The film's conduction edge less the substrate's.", "work_of_separation_J_per_m2": "The energy to part the interface into two relaxed slabs, with the film still strained.", "shortest_distance_across_A": "The shortest distance between an atom of the substrate and one of the film.", "interface_dipole_eV": "How far joining raises the film's levels against the substrate's, from where a common vacuum level puts them."}, "search": ["the learned potential PET-MAD, with D3's dispersion, relaxed 32 placings of 2 pairs of endings, and has a work of separation of 1.82 J/m² for this one", "InGaN₂ ends, before relaxing and in one cell of its face, in InN, GaN at 1.0 Å, GaN at 2.8 Å", "Ba₄Sb₂O ends, before relaxing and in one cell of its face, in Ba, Sb at 0.6 Å", "InGaN₂'s indices are on its ordered cell's axes, and its (010) is the (10-10) face of its parent wurtzite"], "other_endings": ["in the same DFT with InGaN₂ ending in GaN, InN at 1.0 Å, which ranks 0.36 J/m² behind: valence offset +1.37 eV, conduction offset +0.73 eV, dipole −1.73 eV and work of separation 1.50 J/m², with a bare ionisation energy of 6.57 eV for InGaN₂ and Ba–N nearest across (its joined cell's furthest atom, of O, moved 0.35 Å; less sure, for charge in r²SCAN's own bands)"], "bonding": "shortest distance across 2.50 Å (Ba–N, the film's atom first); contacts within 1.17 times their covalent radii and 0.7 Å of both atoms' shortest: Ba–N 7.3 per nm² at 2.50–3.08 Å, Sb–In 5.5 per nm² at 2.91–3.11 Å, Ba–Ga 3.7 per nm² at 3.18–3.19 Å", "structure": {"cell_A": [[0.0, 5.45, 0.0], [-10.023, 0.0, 0.0], [0.0, 0.0, 61.44]], "symbols": "In N Ga N N Ga N In In N Ga N N Ga N In In N Ga N N Ga N In In N Ga N N Ga N In In N Ga N N Ga N In In N Ga N N Ga N In In N Ga N N Ga N In In N Ga N N Ga N In In N Ga N N Ga N In In N Ga N N Ga N In In N Ga N N Ga N In In N Ga N N Ga N In Ba Sb Ba Ba O Sb Ba Ba Sb Ba Ba O Sb Ba Ba Sb Ba Ba O Sb Ba Ba Sb Ba Ba O Sb Ba Ba Sb Ba Ba O Sb Ba Ba Sb Ba Ba O Sb Ba", "substrate_atoms": 96, "positions_from_the_learned_potential_A": [[-6.68, 5.25, 6.91], [-6.68, 3.22, 6.68], [-5.01, 2.71, 7.52], [-5.01, 0.78, 7.72], [-5.01, 3.5, 9.37], [-5.01, 5.43, 9.55], [-6.68, 0.57, 10.4], [-6.68, 2.74, 10.44], [-6.68, 5.45, 12.48], [-6.68, 3.28, 12.55], [-5.01, 2.72, 13.46], [-5.01, 0.77, 13.55], [-5.01, 3.5, 15.23], [-5.01, 5.44, 15.33], [-6.68, 0.55, 16.24], [-6.68, 2.72, 16.31], [-6.68, 5.45, 18.33], [-6.68, 3.28, 18.39], [-5.01, 2.72, 19.3], [-5.01, 0.77, 19.4], [-5.01, 3.5, 21.08], [-5.01, 5.44, 21.18], [-6.68, 0.55, 22.09], [-6.68, 2.72, 22.15], [-6.68, 0.0, 24.17], [-6.7, 3.28, 24.24], [-5.01, 2.73, 25.1], [-5.01, 0.79, 25.23], [-5.01, 3.54, 26.85], [-5.01, 0.03, 27.04], [-6.72, 0.55, 27.89], [-6.6, 2.7, 27.95], [-3.34, 5.25, 6.91], [-3.34, 3.22, 6.68], [-1.67, 2.71, 7.52], [-1.67, 0.78, 7.72], [-1.67, 3.5, 9.37], [-1.67, 5.43, 9.55], [-3.34, 0.57, 10.4], [-3.34, 2.74, 10.44], [-3.34, 5.45, 12.48], [-3.34, 3.28, 12.55], [-1.67, 2.72, 13.46], [-1.67, 0.77, 13.55], [-1.67, 3.5, 15.23], [-1.67, 5.44, 15.33], [-3.34, 0.55, 16.24], [-3.34, 2.72, 16.31], [-3.34, 5.45, 18.33], [-3.34, 3.28, 18.39], [-1.67, 2.72, 19.3], [-1.67, 0.77, 19.4], [-1.67, 3.5, 21.08], [-1.67, 5.44, 21.18], [-3.34, 0.55, 22.09], [-3.34, 2.72, 22.15], [-3.35, 0.0, 24.17], [-3.32, 3.28, 24.24], [-1.66, 2.71, 25.16], [-1.66, 0.77, 25.22], [-1.67, 3.49, 26.98], [-1.62, 0.01, 26.98], [-3.31, 0.55, 27.89], [-3.41, 2.7, 27.95], [-0.0, 5.25, 6.91], [-10.02, 3.22, 6.68], [-8.35, 2.71, 7.52], [-8.35, 0.78, 7.72], [-8.35, 3.5, 9.37], [-8.35, 5.43, 9.55], [-10.02, 0.57, 10.4], [-10.02, 2.74, 10.44], [0.0, 5.45, 12.48], [0.0, 3.28, 12.55], [-8.35, 2.72, 13.46], [-8.35, 0.77, 13.55], [-8.35, 3.5, 15.23], [-8.35, 5.44, 15.33], [0.0, 0.55, 16.24], [0.0, 2.72, 16.31], [0.0, 5.45, 18.33], [0.0, 3.28, 18.39], [-8.35, 2.72, 19.3], [-8.35, 0.77, 19.4], [-8.35, 3.5, 21.08], [-8.35, 5.44, 21.18], [0.0, 0.55, 22.09], [0.0, 2.72, 22.15], [-0.0, 5.44, 24.15], [-10.02, 3.28, 24.26], [-8.36, 2.71, 25.16], [-8.37, 0.77, 25.22], [-8.35, 3.49, 26.98], [-8.39, 0.01, 26.98], [-10.02, 0.51, 28.01], [-10.02, 2.68, 28.08], [-7.52, 0.23, 54.76], [-0.0, 2.95, 54.19], [-2.51, 2.95, 51.8], [-0.0, 0.22, 51.69], [-2.5, 0.23, 52.14], [-0.0, 2.95, 49.09], [-2.51, 0.22, 48.5], [-0.0, 2.95, 45.59], [-7.52, 0.22, 45.0], [-0.0, 0.22, 42.47], [-2.51, 2.95, 42.47], [-0.0, 2.95, 42.47], [-2.51, 0.22, 39.93], [-0.0, 2.95, 39.34], [-7.52, 0.22, 36.43], [-0.0, 2.95, 35.84], [-2.55, 2.96, 33.46], [-0.0, 0.23, 33.39], [-2.54, 0.22, 33.66], [-0.0, 2.94, 30.98], [-2.21, 0.18, 30.11], [-2.51, 0.23, 54.76], [-5.02, 2.95, 54.19], [-7.52, 2.95, 51.8], [-5.01, 0.22, 51.69], [-7.52, 0.23, 52.14], [-5.01, 2.95, 49.09], [-7.52, 0.22, 48.5], [-5.01, 2.95, 45.59], [-2.51, 0.22, 45.0], [-5.01, 0.22, 42.47], [-7.52, 2.95, 42.47], [-5.01, 2.95, 42.47], [-7.52, 0.22, 39.93], [-5.01, 2.95, 39.34], [-2.51, 0.22, 36.43], [-5.01, 2.95, 35.84], [-7.48, 2.96, 33.46], [-5.02, 0.24, 33.15], [-7.5, 0.21, 33.67], [-5.01, 3.0, 30.6], [-7.83, 0.18, 30.1]], "relaxed_positions_A": [[-6.68, 5.25, 6.91], [-6.68, 3.22, 6.68], [-5.01, 2.71, 7.52], [-5.01, 0.78, 7.72], [-5.01, 3.5, 9.37], [-5.01, 5.43, 9.55], [-6.68, 0.57, 10.4], [-6.68, 2.74, 10.44], [-6.68, 5.45, 12.48], [-6.68, 3.28, 12.55], [-5.01, 2.72, 13.46], [-5.01, 0.77, 13.55], [-5.01, 3.5, 15.23], [-5.01, 5.44, 15.33], [-6.68, 0.55, 16.24], [-6.68, 2.72, 16.31], [-6.68, 5.45, 18.33], [-6.68, 3.28, 18.39], [-5.01, 2.72, 19.3], [-5.01, 0.77, 19.4], [-5.01, 3.5, 21.08], [-5.01, 5.44, 21.18], [-6.68, 0.55, 22.09], [-6.68, 2.72, 22.15], [-6.68, 0.0, 24.18], [-6.7, 3.28, 24.24], [-5.01, 2.72, 25.1], [-5.01, 0.79, 25.23], [-5.01, 3.54, 26.84], [-5.01, 0.03, 27.04], [-6.71, 0.55, 27.88], [-6.6, 2.7, 27.96], [-3.34, 5.25, 6.91], [-3.34, 3.22, 6.68], [-1.67, 2.71, 7.52], [-1.67, 0.78, 7.72], [-1.67, 3.5, 9.37], [-1.67, 5.43, 9.55], [-3.34, 0.57, 10.4], [-3.34, 2.74, 10.44], [-3.34, 5.45, 12.48], [-3.34, 3.28, 12.55], [-1.67, 2.72, 13.46], [-1.67, 0.77, 13.55], [-1.67, 3.5, 15.23], [-1.67, 5.44, 15.33], [-3.34, 0.55, 16.24], [-3.34, 2.72, 16.31], [-3.34, 5.45, 18.33], [-3.34, 3.28, 18.39], [-1.67, 2.72, 19.3], [-1.67, 0.77, 19.4], [-1.67, 3.5, 21.08], [-1.67, 5.44, 21.18], [-3.34, 0.55, 22.09], [-3.34, 2.72, 22.15], [-3.34, 0.0, 24.18], [-3.32, 3.28, 24.24], [-1.67, 2.71, 25.17], [-1.66, 0.77, 25.22], [-1.67, 3.49, 26.99], [-1.62, 0.01, 26.98], [-3.31, 0.55, 27.88], [-3.42, 2.7, 27.95], [-0.0, 5.25, 6.91], [-10.02, 3.22, 6.68], [-8.35, 2.71, 7.52], [-8.35, 0.78, 7.72], [-8.35, 3.5, 9.37], [-8.35, 5.43, 9.55], [-10.02, 0.57, 10.4], [-10.02, 2.74, 10.44], [0.0, 5.45, 12.48], [0.0, 3.28, 12.55], [-8.35, 2.72, 13.46], [-8.35, 0.77, 13.55], [-8.35, 3.5, 15.23], [-8.35, 5.44, 15.33], [0.0, 0.55, 16.24], [0.0, 2.72, 16.31], [0.0, 5.45, 18.33], [0.0, 3.28, 18.39], [-8.35, 2.72, 19.3], [-8.35, 0.77, 19.4], [-8.35, 3.5, 21.08], [-8.35, 5.44, 21.18], [0.0, 0.55, 22.09], [0.0, 2.72, 22.15], [0.0, 5.44, 24.15], [-10.02, 3.28, 24.27], [-8.36, 2.71, 25.17], [-8.37, 0.77, 25.22], [-8.35, 3.49, 26.99], [-8.4, 0.01, 26.98], [-10.02, 0.5, 28.0], [-10.02, 2.67, 28.09], [-7.52, 0.22, 54.76], [-0.01, 2.95, 54.19], [-2.51, 2.94, 51.81], [-0.0, 0.22, 51.69], [-2.51, 0.23, 52.14], [-0.0, 2.94, 49.09], [-2.51, 0.22, 48.5], [-0.0, 2.94, 45.59], [-7.52, 0.22, 45.0], [-0.0, 0.22, 42.47], [-2.51, 2.94, 42.47], [-0.0, 2.94, 42.47], [-2.51, 0.22, 39.94], [-0.0, 2.94, 39.34], [-7.52, 0.22, 36.43], [-0.0, 2.94, 35.84], [-2.54, 2.95, 33.45], [-0.0, 0.23, 33.4], [-2.54, 0.21, 33.69], [-0.0, 2.93, 30.99], [-2.22, 0.17, 30.11], [-2.51, 0.22, 54.76], [-5.02, 2.95, 54.19], [-7.53, 2.94, 51.81], [-5.02, 0.22, 51.69], [-7.52, 0.23, 52.14], [-5.01, 2.94, 49.09], [-7.52, 0.22, 48.5], [-5.01, 2.94, 45.59], [-2.51, 0.22, 45.0], [-5.01, 0.22, 42.47], [-7.52, 2.94, 42.47], [-5.02, 2.94, 42.47], [-7.52, 0.22, 39.94], [-5.01, 2.94, 39.34], [-2.51, 0.22, 36.43], [-5.01, 2.94, 35.84], [-7.49, 2.95, 33.45], [-5.02, 0.24, 33.19], [-7.49, 0.21, 33.69], [-5.01, 2.99, 30.61], [-7.81, 0.17, 30.11]], "largest_force_eV_per_A": 0.013}, "run_times": ["structure search with the learned potential PET-MAD and D3 (138 atoms): 323 s on 16 vCPUs (AMD EPYC).", "r²SCAN+rVV10 potentials and edges of a bulk crystal in our DFT code, 2 runs (7 to 8 atoms): 4 to 7 s each on 16 vCPUs (AMD EPYC).", "HSE06 band edges of a bulk crystal in our DFT code, 2 runs (7 to 8 atoms): 7 to 22 s each on 16 vCPUs (AMD EPYC).", "r²SCAN+rVV10 relaxation of a slab in our DFT code, 5 runs (42 to 138 atoms): 58 to 551 s each on 16 vCPUs (Intel Xeon).", "r²SCAN+rVV10 single point of a slab in our DFT code, 5 runs (42 to 138 atoms): 45 to 423 s each on 16 vCPUs (Intel Xeon)."]}